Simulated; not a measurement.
{"series": "Adsorption of the compounds MCl4 on Si(100)-(2×1), with one H on each dimer atom, beyond DFT", "what_changes": "the central atom M", "about": "These values are gathered from the members' own records, and the series may have further members that aren't given here. A pair of members is compared in the methods that have both. The methods disagree on it if two put it in opposite orders, each by more than any stated margin, and it's otherwise too close to tell if one is within that margin. Signs are counted likewise. A percentage is null where the mean size is within the margin. Agreement between methods doesn't show that they're right.", "quantities": [{"quantity": "adsorption energy, in eV", "methods_and_checks": ["Plane-wave PAW DFT, with one adsorbate in a periodic slab's cell. A learned potential proposed the poses, r²SCAN+rVV10 relaxed the best, and the other functionals took its lowest structure, which they relaxed again on metals and left as it was elsewhere, so another form may be lower in them. Each value is for the lowest structure found in which the adsorbate stays whole, counted from the clean slab and the free adsorbate, and is negative for binding. A member that reacted in every start, or in effect in its lowest structure, is missing. Reactions weren't searched for and no barrier was calculated, so a member with no remark on a lower product may be only metastable too. Members can also differ in their cell, as each one's coverage shows, and unlike surfaces in their slab's thickness and in how fully they're ended. The methods beyond DFT are single points on r²SCAN+rVV10's structures. The RPA takes the whole slab and PBEsol's orbitals, and rSE adds renormalised single excitations. A CCSD(T)-corrected value is RPA+rSE's on the slab, or failing that r²SCAN+rVV10's, plus CCSD(T)'s difference from it on a capped cluster."], "members": [{"member": "SiCl4", "note": "0.8 per nm²; no bond to the surface; in r²SCAN+rVV10 its class is unchecked against measurements; in CCSD(T) its class is unchecked against measurements", "CCSD(T)-corrected": -0.32, "RPA+rSE": -0.32, "RPA": -0.25, "r²SCAN+rVV10": -0.3, "rev-vdW-DF2": -0.3, "RPBE-D3": -0.29, "HSE06-D3": -0.46, "ωB97M-V": -0.4}, {"member": "ZrCl4", "note": "0.8 per nm²; Zr bonded to the surface's H at 2.34 Å; in r²SCAN+rVV10 its class is unchecked against measurements; in CCSD(T) its class is unchecked against measurements", "CCSD(T)-corrected": -0.53, "RPA+rSE": -0.56, "RPA": -0.41, "r²SCAN+rVV10": -0.47, "rev-vdW-DF2": -0.44, "RPBE-D3": -0.44, "HSE06-D3": -0.71, "ωB97M-V": -0.59}, {"member": "HfCl4", "note": "0.8 per nm²; Hf bonded to the surface's H at 2.32 Å; in r²SCAN+rVV10 its class is unchecked against measurements; in CCSD(T) its class is unchecked against measurements", "CCSD(T)-corrected": -0.51, "RPA+rSE": -0.54, "RPA": -0.39, "r²SCAN+rVV10": -0.46, "rev-vdW-DF2": -0.43, "RPBE-D3": -0.43, "HSE06-D3": -0.69, "ωB97M-V": -0.58}], "agreement": {"margin": 0.05, "all methods": {"on_each_member's_sign": {"agree": 3, "disagree": 0}, "on_each_pair's_order": {"agree": 2, "disagree": 0, "too_close_to_tell": 1}}, "RPA+rSE against CCSD(T)-corrected": {"on_each_member's_sign": {"agree": 3, "disagree": 0}, "on_each_pair's_order": {"agree": 2, "disagree": 0, "too_close_to_tell": 1}, "mean_difference": -0.02, "mean_absolute_difference_as_percent_of_the_mean_size": 4.4, "mean_absolute_difference_in_changes_between_members_as_percent_of_their_mean_size": 14.3}, "RPA against CCSD(T)-corrected": {"on_each_member's_sign": {"agree": 3, "disagree": 0}, "on_each_pair's_order": {"agree": 2, "disagree": 0, "too_close_to_tell": 1}, "mean_difference": 0.103, "mean_absolute_difference_as_percent_of_the_mean_size": 22.8, "mean_absolute_difference_in_changes_between_members_as_percent_of_their_mean_size": 23.8}, "r²SCAN+rVV10 against CCSD(T)-corrected": {"on_each_member's_sign": {"agree": 3, "disagree": 0}, "on_each_pair's_order": {"agree": 2, "disagree": 0, "too_close_to_tell": 1}, "mean_difference": 0.0433, "mean_absolute_difference_as_percent_of_the_mean_size": 9.6, "mean_absolute_difference_in_changes_between_members_as_percent_of_their_mean_size": 19.0}, "rev-vdW-DF2 against CCSD(T)-corrected": {"on_each_member's_sign": {"agree": 3, "disagree": 0}, "on_each_pair's_order": {"agree": 2, "disagree": 0, "too_close_to_tell": 1}, "mean_difference": 0.0633, "mean_absolute_difference_as_percent_of_the_mean_size": 14.0, "mean_absolute_difference_in_changes_between_members_as_percent_of_their_mean_size": 33.3}, "RPBE-D3 against CCSD(T)-corrected": {"on_each_member's_sign": {"agree": 3, "disagree": 0}, "on_each_pair's_order": {"agree": 2, "disagree": 0, "too_close_to_tell": 1}, "mean_difference": 0.0667, "mean_absolute_difference_as_percent_of_the_mean_size": 14.7, "mean_absolute_difference_in_changes_between_members_as_percent_of_their_mean_size": 28.6}, "HSE06-D3 against CCSD(T)-corrected": {"on_each_member's_sign": {"agree": 3, "disagree": 0}, "on_each_pair's_order": {"agree": 2, "disagree": 0, "too_close_to_tell": 1}, "mean_difference": -0.167, "mean_absolute_difference_as_percent_of_the_mean_size": 36.8, "mean_absolute_difference_in_changes_between_members_as_percent_of_their_mean_size": 19.0}, "ωB97M-V against CCSD(T)-corrected": {"on_each_member's_sign": {"agree": 3, "disagree": 0}, "on_each_pair's_order": {"agree": 2, "disagree": 0, "too_close_to_tell": 1}, "mean_difference": -0.07, "mean_absolute_difference_as_percent_of_the_mean_size": 15.4, "mean_absolute_difference_in_changes_between_members_as_percent_of_their_mean_size": 9.5}}}]}